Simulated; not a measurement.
{"material": "I-42m Cu₂ZnGeS₄(001) on Pbca HfO₂(010)", "family": "junctions of semiconductors and insulators", "design": {"substrate": "HfO2 Pbca", "film": "Cu2ZnGeS4", "fit": 1}, "method": "One abrupt interface between two stoichiometric slabs in vacuum, at 0 K, with the film strained to the substrate. Indices are on the axes of each space group's standard setting. Each crystal was relaxed beforehand in r²SCAN+rVV10 in VASP. The learned potential PET-MAD ranked its faces and endings, and with D3 chose the arrangement, and but for magnetic metals and some other magnets set the film's thinning and inner displacements and each slab's far face, which DFT holds as they are. r²SCAN+rVV10 in our DFT code (PAW, 480 eV, dipole correction) relaxed up to 6 Å on each side of the interface, and the same atoms of each slab alone, for up to three pairs of endings. The values are those of the pair with the highest work of separation less the cost of its two cuts, which is the potential's less what the bare slabs gain in DFT. Band edges are those of the unstrained bulk crystals in HSE06, plus any spin–orbit shift from r²SCAN in VASP, lined up by the atoms' potentials in each slab's middle, and followed to the interface along any field there.", "check_against_measurements": {"summary": "The valence offsets were compared with published measurements on 103 pairs, whatever face was measured, and the conduction offsets on 40, many of them derived from measured gaps. They were 0.91 and 0.93 eV off (root mean square). Half of the valence offsets were within 0.38 eV, but 19 missed by over 1 eV, and the worst by 3.9 eV. Sorted afterwards, those with a face that is said to be made neutral by a partly filled plane, or with a warning of a field, did no better than predicting no change, and those with a gap of over 6 eV were about 1.2 eV off. The work and the dipole are unchecked. About a fifth of the library was added after this comparison: most of its magnets, ordered alloys and semimetals, every crystal of over 24 atoms, and those with Pr, Nd or a noble gas.", "properties": {"valence offset": {"bar": "missed, with a mean error in a change of 0.92 eV, against a bar of 0.35 and 1.76 for predicting no change", "least_change_taken_as_resolved": "0.95 eV"}, "conduction offset": {"bar": "missed, with a mean error in a change of 0.70 eV, against a bar of 0.35 and 1.42 for predicting no change", "least_change_taken_as_resolved": "0.95 eV"}}}, "warnings": ["Nothing tests how far the two crystals would react in time, or whether this interface could be grown. Other faces, endings or oxygen contents can give very different values."], "caution": "Some of these results are doubtful; see the notes after them.", "substrate": {"formula": "HfO2", "space_group": "Pbca", "lattice_lengths_A": [5.037, 9.968, 5.214], "face": "(010)", "cells_in_the_ending": 1, "outer_planes_before_relaxing": "O₂, Hf₂ at 0.9 Å, O₂ at 1.8 Å, O₂ at 2.3 Å", "on_the_relaxed_bare_face": "each element's outermost atom lies at a depth of 0.0 Å for O and 1.0 Å for Hf", "hse06_gap_eV": 6.01, "r2scan_rvv10_gap_without_spin_orbit_coupling_eV": 4.88, "spin_orbit_coupling_included": true, "bare_ionisation_energy_eV": 8.65, "bare_electron_affinity_eV": 2.64}, "film": {"formula": "Cu2ZnGeS4", "space_group": "I-42m", "lattice_lengths_A": [5.262, 5.262, 10.58], "face": "(001)", "cells_in_the_ending": 1, "outer_planes_before_relaxing": "Cu, S₂ at 1.3 Å, ZnGe at 2.6 Å (the cut goes through a plane of Cu₂, and leaves it partly filled, with Cu)", "on_the_relaxed_bare_face": "each element's outermost atom lies at a depth of 0.0 Å for Cu, 0.3 Å for S, 1.7 Å for Zn and 1.7 Å for Ge", "note": "The lattice lengths are the unstrained crystal's, and the bare levels the strained film's.", "hse06_gap_eV": 1.66, "r2scan_rvv10_gap_without_spin_orbit_coupling_eV": 0.8, "spin_orbit_coupling_included": true, "bare_ionisation_energy_eV": 5.31, "bare_electron_affinity_eV": 3.65}, "fit": "1 cell of Cu₂ZnGeS₄(001) on 1 of HfO₂(010), with [100] along [100], in 26.3 Å² and 88 atoms; the film is strained by −0.9% and −4.3% in the plane and +3.3% along its normal", "values": {"valence_offset_eV": 2.67, "conduction_offset_eV": -1.68, "work_of_separation_J_per_m2": 0.96, "shortest_distance_across_A": 1.91, "interface_dipole_eV": -0.66, "alignment": "straddling (type I), with the lower conduction edge in Cu₂ZnGeS₄ and the higher valence edge in Cu₂ZnGeS₄"}, "standard_errors": {}, "definitions": {"valence_offset_eV": "The film's valence edge less the substrate's.", "conduction_offset_eV": "The film's conduction edge less the substrate's.", "work_of_separation_J_per_m2": "The energy to part the interface into two relaxed slabs, with the film still strained.", "shortest_distance_across_A": "The shortest distance between an atom of the substrate and one of the film.", "interface_dipole_eV": "How far joining raises the film's levels against the substrate's, from where a common vacuum level puts them."}, "search": ["the learned potential PET-MAD, with D3's dispersion, relaxed 32 placings, and has a work of separation of 1.00 J/m² for this one", "HfO₂ ends, before relaxing and in one cell of its face, in O₂, Hf₂ at 0.9 Å, O₂ at 1.8 Å, O₂ at 2.3 Å", "Cu₂ZnGeS₄ ends, before relaxing and in one cell of its face, in Cu, S₂ at 1.3 Å, ZnGe at 2.6 Å (the cut goes through a plane of Cu₂, and leaves it partly filled, with Cu)"], "other_endings": [], "bonding": "shortest distance across 1.91 Å (Cu–O, the film's atom first); contacts within 1.17 times their covalent radii and 0.7 Å of both atoms' shortest: Cu–O 3.8 per nm² at 1.91 Å, S–Hf 7.6 per nm² at 2.92–3.04 Å", "structure": {"cell_A": [[5.037, 0.0, 0.0], [0.0, 5.214, 0.0], [0.0, 0.0, 60.48]], "symbols": "O O Hf Hf O O O O Hf Hf O O O O Hf Hf O O O O Hf Hf O O O O Hf Hf O O O O Hf Hf O O O O Hf Hf O O O O Hf Hf O O Cu S S Zn Ge S S Cu Cu S S Zn Ge S S Cu Cu S S Zn Ge S S Cu Cu S S Zn Ge S S Cu Cu S S Zn Ge S S Cu", "substrate_atoms": 48, "positions_from_the_learned_potential_A": [[4.57, 4.41, 7.21], [2.06, 3.42, 7.21], [3.69, 2.94, 8.21], [1.17, 4.88, 8.21], [2.49, 1.2, 9.02], [5.0, 1.41, 9.02], [2.56, 3.92, 9.63], [0.04, 3.9, 9.63], [1.27, 2.38, 10.47], [3.79, 0.23, 10.47], [0.63, 0.66, 11.41], [3.15, 1.95, 11.41], [3.17, 4.57, 12.23], [0.65, 3.25, 12.23], [3.81, 2.79, 13.17], [1.29, 5.03, 13.17], [5.02, 1.24, 14.08], [2.51, 1.36, 14.08], [0.01, 3.97, 14.55], [2.53, 3.85, 14.55], [1.23, 2.42, 15.47], [3.75, 0.18, 15.47], [1.86, 0.64, 16.4], [4.37, 1.96, 16.4], [4.37, 4.57, 17.22], [1.86, 3.25, 17.22], [3.75, 2.79, 18.15], [1.23, 5.03, 18.15], [2.53, 1.24, 19.07], [0.01, 1.36, 19.07], [2.51, 3.97, 19.54], [5.02, 3.85, 19.54], [1.29, 2.42, 20.45], [3.81, 0.18, 20.45], [0.65, 0.65, 21.39], [3.16, 1.95, 21.4], [3.16, 4.56, 22.2], [0.63, 3.27, 22.21], [3.79, 2.82, 23.15], [1.29, 5.0, 23.14], [0.04, 1.28, 23.99], [2.57, 1.31, 24.04], [5.0, 4.02, 24.58], [2.48, 3.79, 24.56], [1.16, 2.31, 25.41], [3.71, 0.29, 25.44], [1.86, 0.6, 26.3], [4.45, 1.92, 26.31], [0.59, 3.96, 53.27], [2.09, 0.15, 52.95], [4.14, 2.53, 52.94], [0.59, 1.34, 51.59], [3.11, 3.94, 51.54], [4.36, 5.2, 50.16], [1.86, 2.68, 50.16], [3.11, 1.33, 48.84], [0.59, 3.94, 48.79], [4.39, 2.6, 47.46], [1.81, 0.08, 47.46], [3.1, 3.95, 46.08], [0.58, 1.34, 46.08], [1.81, 2.6, 44.7], [4.4, 0.07, 44.7], [0.59, 3.94, 43.35], [3.11, 1.33, 43.34], [1.88, 5.21, 41.99], [4.33, 2.68, 41.99], [0.58, 1.34, 40.61], [3.1, 3.95, 40.61], [4.33, 5.21, 39.23], [1.89, 2.67, 39.23], [3.11, 1.33, 37.88], [0.59, 3.94, 37.87], [4.39, 2.6, 36.52], [1.81, 0.08, 36.53], [3.1, 3.95, 35.14], [0.58, 1.34, 35.14], [1.81, 2.6, 33.76], [4.4, 0.07, 33.76], [0.61, 3.96, 32.41], [3.09, 1.32, 32.4], [1.86, 0.01, 31.03], [4.35, 2.66, 31.09], [0.57, 1.38, 29.61], [3.14, 3.93, 29.71], [4.22, 0.05, 28.31], [1.96, 2.68, 28.31], [1.13, 4.54, 27.51]], "relaxed_positions_A": [[4.57, 4.41, 7.21], [2.06, 3.42, 7.21], [3.69, 2.94, 8.21], [1.17, 4.88, 8.21], [2.49, 1.2, 9.02], [5.0, 1.41, 9.02], [2.56, 3.92, 9.63], [0.04, 3.9, 9.63], [1.27, 2.38, 10.47], [3.79, 0.23, 10.47], [0.63, 0.66, 11.41], [3.15, 1.95, 11.41], [3.17, 4.57, 12.23], [0.65, 3.25, 12.23], [3.81, 2.79, 13.17], [1.29, 5.03, 13.17], [5.02, 1.24, 14.08], [2.51, 1.36, 14.08], [0.01, 3.97, 14.55], [2.53, 3.85, 14.55], [1.23, 2.42, 15.47], [3.75, 0.18, 15.47], [1.86, 0.64, 16.4], [4.37, 1.96, 16.4], [4.37, 4.57, 17.22], [1.86, 3.25, 17.22], [3.75, 2.79, 18.15], [1.23, 5.03, 18.15], [2.53, 1.24, 19.07], [0.01, 1.36, 19.07], [2.51, 3.97, 19.54], [5.02, 3.85, 19.54], [1.29, 2.42, 20.45], [3.81, 0.18, 20.45], [0.67, 0.64, 21.38], [3.18, 1.96, 21.39], [3.17, 4.56, 22.2], [0.65, 3.26, 22.21], [3.79, 2.81, 23.14], [1.29, 5.0, 23.14], [0.04, 1.28, 23.97], [2.57, 1.31, 24.02], [5.01, 4.02, 24.57], [2.49, 3.79, 24.55], [1.17, 2.32, 25.4], [3.71, 0.29, 25.44], [1.85, 0.6, 26.27], [4.45, 1.93, 26.28], [0.59, 3.96, 53.28], [2.09, 0.15, 52.95], [4.14, 2.54, 52.95], [0.6, 1.34, 51.59], [3.11, 3.95, 51.54], [4.36, 5.21, 50.16], [1.87, 2.69, 50.16], [3.12, 1.34, 48.84], [0.6, 3.94, 48.8], [4.4, 2.61, 47.46], [1.82, 0.08, 47.46], [3.11, 3.95, 46.08], [0.59, 1.34, 46.08], [1.82, 2.61, 44.7], [4.41, 0.07, 44.7], [0.6, 3.95, 43.35], [3.11, 1.34, 43.34], [1.88, 5.22, 42.0], [4.34, 2.69, 42.0], [0.59, 1.34, 40.61], [3.11, 3.95, 40.62], [4.34, 5.21, 39.23], [1.89, 2.68, 39.23], [3.11, 1.34, 37.89], [0.59, 3.94, 37.88], [4.4, 2.61, 36.53], [1.82, 0.08, 36.53], [3.11, 3.95, 35.15], [0.59, 1.34, 35.15], [1.82, 2.61, 33.77], [4.41, 0.07, 33.77], [0.62, 3.96, 32.42], [3.1, 1.32, 32.42], [1.87, 0.02, 31.04], [4.36, 2.66, 31.1], [0.58, 1.39, 29.63], [3.15, 3.93, 29.72], [4.23, 0.05, 28.31], [1.97, 2.68, 28.31], [1.13, 4.53, 27.49]], "largest_force_eV_per_A": 0.006}, "notes_on_the_results": {"known_limit": "Our DFT code often warns that a k-mesh, which is shifted off Γ, lacks the crystal's symmetry. For 107 bulk crystals with that warning, the HSE06 gaps were within 0.1 eV of VASP's. Its effect on the slabs is untested. ", "warnings": ["Cu₂ZnGeS₄'s bare levels, and so the dipole, are those of its partly filled plane, and may be far from a real surface's. So may the line-up, where the crystals hardly bond."]}, "run_times": ["structure search with the learned potential PET-MAD and D3 (88 atoms): 124 s on 16 vCPUs (AMD EPYC).", "r²SCAN+rVV10 potentials and edges of a bulk crystal in our DFT code, 2 runs (8 to 24 atoms): 7 to 12 s each on 16 vCPUs (AMD EPYC, Intel Xeon).", "HSE06 band edges of a bulk crystal in our DFT code (24 atoms): 25 s on 60 vCPUs (AMD EPYC).", "HSE06 band edges of a bulk crystal in our DFT code (8 atoms): 18 s on 16 vCPUs (AMD EPYC).", "r²SCAN+rVV10 relaxation of a slab in our DFT code, 3 runs (40 to 88 atoms): 41 to 339 s each on 16 vCPUs (AMD EPYC, Intel Xeon).", "r²SCAN+rVV10 single point of a slab in our DFT code, 3 runs (40 to 88 atoms): 23 to 348 s each on 16 vCPUs (AMD EPYC, Intel Xeon)."]}